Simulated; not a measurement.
{"formula": "Ba3Gd2IrO9", "space_group": "P-3m1", "property": "effective masses", "method": {"name": "r²SCAN without spin–orbit coupling or phonons, as the bare bands' conductivity masses, averaged over each edge's carriers at 300 K", "program": "The DFT code and BoltzTraP2 26.3.1", "known_error": "We have no test on magnets, whose masses depend strongly on the functional."}, "notes": ["A carrier's mass is the harmonic mean over directions.", "The distance to the next band is the least at one k-point, among the states within 0.1 eV of the edge.", "A density-of-states mass is that of one band with both spins which would hold as many carriers.", "Spin–orbit coupling on its heavy atoms can change the masses markedly.", "The moments are held in their order, which a real crystal may have lost at 300 K. Another order, even of nearly the same energy, can halve or double a heavy mass.", "The remaining notes are on the crystal's structure and ground state.", "The magnetic orders were compared without spin–orbit coupling, which is strong on Ir, and can change which is lowest.", "r²SCAN can choose the wrong magnetic order, or give one to a crystal that really has none."], "caution": "Some of these results are doubtful; see the notes after them.", "values": {"electron_mass_mₑ": 1.0, "electron_masses_by_direction_mₑ": {"in the ab plane": 0.9, "along c": 1.3}, "electron_density_of_states_mass_mₑ": 1.8, "effective_density_of_conduction_states_at_300_K_per_cm3": 5.9e+19, "conduction_bottom_at": "L", "distance_to_the_next_conduction_band_of_its_spin_eV": 0.13, "distance_to_the_conduction_bottom_of_the_other_spin_eV": 3.55, "hole_mass_mₑ": 1.7, "hole_masses_by_direction_mₑ": {"in the ab plane": 1.6, "along c": 1.9}, "hole_density_of_states_mass_mₑ": 1.8, "effective_density_of_valence_states_at_300_K_per_cm3": 6.1e+19, "valence_top_at": "Γ", "distance_to_the_next_valence_band_of_its_spin_eV": 0.0, "distance_to_the_valence_top_of_the_other_spin_eV": 0.07}, "structure": {"cell": {"a": 6.082, "c": 7.393}, "sites": [["Ba", "1a", 0, 0, 0], ["Ba", "2d", "1/3", "2/3", 0.3169], ["Gd", "2d", "1/3", "2/3", 0.8251], ["Ir", "1b", 0, 0, 0.5], ["O", "3e", 0.5, 0, 0], ["O", "6i", 0.1506, 0.8494, 0.649]], "relaxed_in": "r²SCAN", "starting_structure": "a guess, made by putting other elements into another crystal's structure, and relaxing or resizing it with learned potentials"}, "ground_state": {"method": "r²SCAN", "program": "dft", "energy_above_hull_meV_per_atom": 2, "magnetic_order": "ferrimagnetic"}, "notes_on_the_results": {"notes": ["Two bands of one spin meet at the valence top, to within 5 meV.", "The gap of these bands, 0.65 eV, is well under HSE06's, 1.68, so their edges may be other states than the real ones, or have other shapes.", "The remaining notes are on the crystal's structure and ground state.", "Without a U, the gap in r²SCAN of a compound with moments on an open d shell can be several times too narrow."]}, "run_times": {"this_property": ["r²SCAN single point with band energies, 6 runs (15 atoms, 144 k-points, spin-polarised): from 10 s (bands at 10 k-points) to 55 s (bands at 320 k-points) on 16 vCPUs, summing to 3.3 min.", "BoltzTraP2, band interpolation and Boltzmann transport (15 atoms, 11 bands, 493 irreducible k-points): 27 s on 4 vCPUs (Intel Xeon).", "Together these used 55 vCPU-minutes."]}}